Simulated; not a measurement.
{"formula": "FrSeO2Cl", "space_group": "P2_1/m", "property": "band gap", "method": {"name": "HSE06, without phonons or spin–orbit coupling, but for the values that name the coupling", "program": "dft", "known_error": "In our tests on 150 semiconductors to which it gave 1 to 4 eV, HSE06 missed the measured gap by 0.3 eV on average, and was up to about 1 eV too narrow in ionic ones."}, "notes": ["The change that spin–orbit coupling makes to the gap is from HSE06 made self-consistent with it.", "Coordinates of k are in the reciprocal axes of the conventional cell.", "The remaining notes are on the crystal's structure and ground state.", "Nearly all the compounds of Fr from which the hull is built are copies of like elements' compounds, so a missing competing phase is likelier than usual."], "structure": {"cell": {"a": 5.285, "b": 6.271, "c": 8.009, "beta": 96.09}, "sites": [["Fr", "2e", 0.2264, 0.25, 0.3151], ["Se", "2e", 0.2906, 0.25, 0.8122], ["Cl", "2e", 0.7661, 0.25, 0.9135], ["O", "4f", 0.2741, 0.0403, 0.6899]], "relaxed_in": "r²SCAN+rVV10", "starting_structure": "a guess, made by putting other elements into another crystal's structure, with its cell estimated from like compounds, by learned potentials and a fit to DFT's volumes"}, "values": {"band_gap_eV": 3.12, "gap_type": "indirect", "valence_top_at": "zone-boundary point k = (0.5, 0, −0.5)", "conduction_bottom_at": "zone-boundary point k = (0.5, 0, 0)", "least_direct_gap_eV": 3.17, "least_direct_gap_at": "zone-boundary point k = (0.5, 0, −0.5)", "band_gap_with_spin_orbit_eV": 3.11, "least_direct_gap_with_spin_orbit_eV": 3.16}, "ground_state": {"method": "r²SCAN+rVV10", "program": "dft", "energy_above_hull_meV_per_atom": 20, "band_gap_eV": 2.37, "band_gap_with_spin_orbit_eV": 2.36, "magnetic_order": "none"}, "run_times": {"this_property": ["HSE06 single point with band energies, 2 runs (10 atoms): 10 s (18 k-points, bands at 2 k-points) and 19 s (36 k-points, bands at 4 k-points) on 16 vCPUs (Intel Xeon).", "HSE06+SOC single point with band energies (10 atoms, 18 k-points, bands at 2 k-points): 5.8 min on 32 vCPUs (Intel Xeon).", "Together these used 3.2 vCPU-hours."]}}